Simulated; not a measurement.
{"series": "Adsorption of EtSH on monoclinic HfO₂(001), beyond DFT", "what_changes": "how the surface is ended", "about": "These values are gathered from the members' own records, and the series may have further members that aren't given here. A pair of members is compared in the methods that have both. The methods disagree on it if two put it in opposite orders, each by more than any stated margin, and it's otherwise too close to tell if one is within that margin. Signs are counted likewise. A percentage is null where the mean size is within the margin. Agreement between methods doesn't show that they're right.", "quantities": [{"quantity": "adsorption energy, in eV", "methods_and_checks": ["Plane-wave PAW DFT, with one adsorbate in a periodic slab's cell. A learned potential proposed the poses, r²SCAN+rVV10 relaxed the best, and the other functionals took its lowest structure, which they relaxed again on metals and left as it was elsewhere, so another form may be lower in them. Each value is for the lowest structure found in which the adsorbate stays whole, counted from the clean slab and the free adsorbate, and is negative for binding. A member that reacted in every start, or in effect in its lowest structure, is missing. Reactions weren't searched for and no barrier was calculated, so a member with no remark on a lower product may be only metastable too. Members can also differ in their cell, as each one's coverage shows, and unlike surfaces in their slab's thickness and in how fully they're ended. The methods beyond DFT are single points on r²SCAN+rVV10's structures. The RPA takes the whole slab and PBEsol's orbitals, and rSE adds renormalised single excitations. A CCSD(T)-corrected value is RPA+rSE's on the slab, or failing that r²SCAN+rVV10's, plus CCSD(T)'s difference from it on a capped cluster."], "members": [{"member": "bare monoclinic HfO₂(001)", "note": "0.9 per nm²; S bonded to the surface's Hf at 2.72 Å, hydrogen-bonded; counted from a metastable form of the clean slab; the search also met a lower product of a reaction, at -1.99 eV in r²SCAN+rVV10; in r²SCAN+rVV10 its class is unchecked against measurements; in RPA+rSE its class is unchecked against measurements", "RPA+rSE": -1.28, "RPA": -1.08, "r²SCAN+rVV10": -1.28, "rev-vdW-DF2": -1.11, "RPBE-D3": -1.0, "HSE06-D3": -1.34, "ωB97M-V": -1.23}, {"member": "fluorinated monoclinic HfO₂(001), with 7.6 bridging F per nm²", "note": "0.9 per nm²; S bonded to the surface's Hf at 2.75 Å, hydrogen-bonded; counted from a metastable form of the clean slab; in r²SCAN+rVV10 its class is unchecked against measurements; in RPA+rSE its class is unchecked against measurements", "RPA+rSE": -1.19, "RPA": -1.03, "r²SCAN+rVV10": -1.2, "rev-vdW-DF2": -1.03, "RPBE-D3": -0.98, "HSE06-D3": -1.25, "ωB97M-V": -1.18}, {"member": "aminated monoclinic HfO₂(001), with 3.8 bridging NH₂ and 3.8 bridging OH per nm²", "note": "0.9 per nm²; S bonded to the surface's Hf at 2.98 Å, hydrogen-bonded; counted from a metastable form of the clean slab; in r²SCAN+rVV10 its class is unchecked against measurements; in RPA+rSE its class is unchecked against measurements", "RPA+rSE": -0.72, "RPA": -0.52, "r²SCAN+rVV10": -0.72, "rev-vdW-DF2": -0.57, "RPBE-D3": -0.55, "HSE06-D3": -0.78, "ωB97M-V": -0.75}, {"member": "hydroxylated monoclinic HfO₂(001), with 7.6 bridging OH per nm²", "note": "0.9 per nm²; S bonded to the surface's Hf at 2.87 Å, hydrogen-bonded; in r²SCAN+rVV10 its class is unchecked against measurements; in RPA+rSE its class is unchecked against measurements", "RPA+rSE": -0.93, "RPA": -0.72, "r²SCAN+rVV10": -0.93, "rev-vdW-DF2": -0.78, "RPBE-D3": -0.73, "HSE06-D3": -0.97, "ωB97M-V": -0.93}], "agreement": {"margin": 0.05, "all methods": {"on_each_member's_sign": {"agree": 4, "disagree": 0}, "on_each_pair's_order": {"agree": 5, "disagree": 0, "too_close_to_tell": 1}}, "RPA against RPA+rSE": {"on_each_member's_sign": {"agree": 4, "disagree": 0}, "on_each_pair's_order": {"agree": 5, "disagree": 0, "too_close_to_tell": 1}, "mean_difference": 0.192, "mean_absolute_difference_as_percent_of_the_mean_size": 18.7, "mean_absolute_difference_in_changes_between_members_as_percent_of_their_mean_size": 7.7}, "r²SCAN+rVV10 against RPA+rSE": {"on_each_member's_sign": {"agree": 4, "disagree": 0}, "on_each_pair's_order": {"agree": 6, "disagree": 0}, "mean_difference": -0.0025, "mean_absolute_difference_as_percent_of_the_mean_size": 0.2, "mean_absolute_difference_in_changes_between_members_as_percent_of_their_mean_size": 1.5}, "rev-vdW-DF2 against RPA+rSE": {"on_each_member's_sign": {"agree": 4, "disagree": 0}, "on_each_pair's_order": {"agree": 6, "disagree": 0}, "mean_difference": 0.157, "mean_absolute_difference_as_percent_of_the_mean_size": 15.3, "mean_absolute_difference_in_changes_between_members_as_percent_of_their_mean_size": 3.6}, "RPBE-D3 against RPA+rSE": {"on_each_member's_sign": {"agree": 4, "disagree": 0}, "on_each_pair's_order": {"agree": 5, "disagree": 0, "too_close_to_tell": 1}, "mean_difference": 0.215, "mean_absolute_difference_as_percent_of_the_mean_size": 20.9, "mean_absolute_difference_in_changes_between_members_as_percent_of_their_mean_size": 17.5}, "HSE06-D3 against RPA+rSE": {"on_each_member's_sign": {"agree": 4, "disagree": 0}, "on_each_pair's_order": {"agree": 6, "disagree": 0}, "mean_difference": -0.055, "mean_absolute_difference_as_percent_of_the_mean_size": 5.3, "mean_absolute_difference_in_changes_between_members_as_percent_of_their_mean_size": 3.1}, "ωB97M-V against RPA+rSE": {"on_each_member's_sign": {"agree": 4, "disagree": 0}, "on_each_pair's_order": {"agree": 5, "disagree": 0, "too_close_to_tell": 1}, "mean_difference": 0.0075, "mean_absolute_difference_as_percent_of_the_mean_size": 2.2, "mean_absolute_difference_in_changes_between_members_as_percent_of_their_mean_size": 12.9}}}]}